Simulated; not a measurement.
{"series": "Ordered monolayers: R = 1H,1H,2H,2H-perfluorodecyl; bare wurtzite ZnO(10-10); 1.99 molecules per nm²", "what_changes": "the head", "about": "These values are gathered from the members' own records, and the series may have further members that aren't given here. A pair of members is compared in the methods that have both. The methods disagree on it if two put it in opposite orders, each by more than any stated margin, and it's otherwise too close to tell if one is within that margin. Signs are counted likewise. A percentage is null where the mean size is within the margin. Agreement between methods doesn't show that they're right.", "quantities": [{"quantity": "the energy of the equation, per molecule, in eV", "methods_and_checks": ["Plane-wave PAW DFT in VASP 6.6.1, at 0 K with no vibrations. rev-vdW-DF2 relaxed the structures, and r²SCAN+rVV10, optB88-vdW and BEEF-vdW are single points on those. These calculations missed our marks against measured monolayers, as their changes of work function are off by 69 to 87%, mostly too negative, and their energies are unchecked. A second, harder search of 55 random layers found a packing over 0.1 eV lower for 3 of them, by up to 0.3 eV (16%). It moved their changes of work function, which depend strongly on the packing, by about 0.14 eV (12%) on average, and by up to 1.6 eV."], "members": [{"member": "R–COOH → RCOO* + H*", "rev-vdW-DF2": -2.98, "r²SCAN+rVV10": -3.39, "optB88-vdW": -3.59, "BEEF-vdW": -2.91}, {"member": "R–NH₂ → RNH₂*", "rev-vdW-DF2": -2.2, "r²SCAN+rVV10": -2.47, "optB88-vdW": -2.72, "BEEF-vdW": -2.02}, {"member": "R–OH → RO* + H*", "rev-vdW-DF2": -2.05, "r²SCAN+rVV10": -2.35, "optB88-vdW": -2.59, "BEEF-vdW": -2.02}, {"member": "R–PO(OH)₂ → RPO₃H* + H*", "rev-vdW-DF2": -3.81, "r²SCAN+rVV10": -4.26, "optB88-vdW": -4.38, "BEEF-vdW": -3.64}, {"member": "R–SH → RS* + H*", "rev-vdW-DF2": -2.57, "r²SCAN+rVV10": -2.86, "optB88-vdW": -3.1, "BEEF-vdW": -2.57}, {"member": "R–SO₃H → RSO₃* + H*", "rev-vdW-DF2": -3.36, "r²SCAN+rVV10": -3.78, "optB88-vdW": -3.94, "BEEF-vdW": -3.37}], "agreement": {"margin": 0.1, "all methods": {"on_each_member's_sign": {"agree": 6, "disagree": 0}, "on_each_pair's_order": {"agree": 14, "disagree": 0, "too_close_to_tell": 1}}, "r²SCAN+rVV10 against rev-vdW-DF2": {"on_each_member's_sign": {"agree": 6, "disagree": 0}, "on_each_pair's_order": {"agree": 15, "disagree": 0}, "mean_difference": -0.357, "mean_absolute_difference_as_percent_of_the_mean_size": 12.6, "mean_absolute_difference_in_changes_between_members_as_percent_of_their_mean_size": 11.0}, "optB88-vdW against rev-vdW-DF2": {"on_each_member's_sign": {"agree": 6, "disagree": 0}, "on_each_pair's_order": {"agree": 15, "disagree": 0}, "mean_difference": -0.558, "mean_absolute_difference_as_percent_of_the_mean_size": 19.7, "mean_absolute_difference_in_changes_between_members_as_percent_of_their_mean_size": 5.0}, "BEEF-vdW against rev-vdW-DF2": {"on_each_member's_sign": {"agree": 6, "disagree": 0}, "on_each_pair's_order": {"agree": 14, "disagree": 0, "too_close_to_tell": 1}, "mean_difference": 0.0733, "mean_absolute_difference_as_percent_of_the_mean_size": 2.7, "mean_absolute_difference_in_changes_between_members_as_percent_of_their_mean_size": 11.8}}}, {"quantity": "the change of work function, in eV", "methods_and_checks": ["Plane-wave PAW DFT in VASP 6.6.1, at 0 K with no vibrations. rev-vdW-DF2 relaxed the structures, and r²SCAN+rVV10, optB88-vdW and BEEF-vdW are single points on those. These calculations missed our marks against measured monolayers, as their changes of work function are off by 69 to 87%, mostly too negative, and their energies are unchecked. A second, harder search of 55 random layers found a packing over 0.1 eV lower for 3 of them, by up to 0.3 eV (16%). It moved their changes of work function, which depend strongly on the packing, by about 0.14 eV (12%) on average, and by up to 1.6 eV."], "members": [{"member": "R–COOH → RCOO* + H*", "rev-vdW-DF2": -0.35, "r²SCAN+rVV10": -0.31, "optB88-vdW": -0.35, "BEEF-vdW": -0.29}, {"member": "R–NH₂ → RNH₂*", "rev-vdW-DF2": -1.16, "r²SCAN+rVV10": -1.14, "optB88-vdW": -1.17, "BEEF-vdW": -1.13}, {"member": "R–OH → RO* + H*", "rev-vdW-DF2": -0.51, "r²SCAN+rVV10": -0.47, "optB88-vdW": -0.51, "BEEF-vdW": -0.45}, {"member": "R–PO(OH)₂ → RPO₃H* + H*", "rev-vdW-DF2": 0.47, "r²SCAN+rVV10": 0.53, "optB88-vdW": 0.47, "BEEF-vdW": 0.55}, {"member": "R–SH → RS* + H*", "rev-vdW-DF2": -0.33, "r²SCAN+rVV10": -0.26, "optB88-vdW": -0.33, "BEEF-vdW": -0.27}, {"member": "R–SO₃H → RSO₃* + H*", "rev-vdW-DF2": 0.81, "r²SCAN+rVV10": 0.88, "optB88-vdW": 0.81, "BEEF-vdW": 0.88}], "agreement": {"margin": 0.3, "all methods": {"on_each_member's_sign": {"agree": 4, "disagree": 0, "too_close_to_tell": 2}, "on_each_pair's_order": {"agree": 12, "disagree": 0, "too_close_to_tell": 3}}, "r²SCAN+rVV10 against rev-vdW-DF2": {"on_each_member's_sign": {"agree": 5, "disagree": 0, "too_close_to_tell": 1}, "on_each_pair's_order": {"agree": 12, "disagree": 0, "too_close_to_tell": 3}, "mean_difference": 0.05, "mean_absolute_difference_as_percent_of_the_mean_size": 8.3, "mean_absolute_difference_in_changes_between_members_as_percent_of_their_mean_size": 2.8}, "optB88-vdW against rev-vdW-DF2": {"on_each_member's_sign": {"agree": 6, "disagree": 0}, "on_each_pair's_order": {"agree": 12, "disagree": 0, "too_close_to_tell": 3}, "mean_difference": -0.00167, "mean_absolute_difference_as_percent_of_the_mean_size": 0.3, "mean_absolute_difference_in_changes_between_members_as_percent_of_their_mean_size": 0.4}, "BEEF-vdW against rev-vdW-DF2": {"on_each_member's_sign": {"agree": 4, "disagree": 0, "too_close_to_tell": 2}, "on_each_pair's_order": {"agree": 12, "disagree": 0, "too_close_to_tell": 3}, "mean_difference": 0.06, "mean_absolute_difference_as_percent_of_the_mean_size": 9.9, "mean_absolute_difference_in_changes_between_members_as_percent_of_their_mean_size": 2.2}}}]}